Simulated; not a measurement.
{"material": "P4/mmm TlAlF₄(001) on R-3m B₆As(10-11)", "family": "junctions of semiconductors and insulators", "design": {"substrate": "B6As", "film": "TlAlF4", "fit": 1}, "method": "One abrupt interface between two stoichiometric slabs in vacuum, at 0 K, with the film strained to the substrate. Indices are on the axes of each space group's standard setting. Each crystal was relaxed beforehand in r²SCAN+rVV10 in VASP. The learned potential PET-MAD ranked its faces and endings, and with D3 chose the arrangement, and but for magnetic metals and some other magnets set the film's thinning and inner displacements and each slab's far face, which DFT holds as they are. r²SCAN+rVV10 in our DFT code (PAW, 480 eV, dipole correction) relaxed up to 6 Å on each side of the interface, and the same atoms of each slab alone, for up to three pairs of endings. The values are those of the pair with the highest work of separation less the cost of its two cuts, which is the potential's less what the bare slabs gain in DFT. Band edges are those of the unstrained bulk crystals in HSE06, plus any spin–orbit shift from r²SCAN in VASP, lined up by the atoms' potentials in each slab's middle, and followed to the interface along any field there.", "check_against_measurements": {"summary": "The valence offsets were compared with published measurements on 103 pairs, whatever face was measured, and the conduction offsets on 40, many of them derived from measured gaps. They were 0.91 and 0.93 eV off (root mean square). Half of the valence offsets were within 0.38 eV, but 19 missed by over 1 eV, and the worst by 3.9 eV. Sorted afterwards, those with a face that is said to be made neutral by a partly filled plane, or with a warning of a field, did no better than predicting no change, and those with a gap of over 6 eV were about 1.2 eV off. The work and the dipole are unchecked. About a fifth of the library was added after this comparison: most of its magnets, ordered alloys and semimetals, every crystal of over 24 atoms, and those with Pr, Nd or a noble gas.", "properties": {"valence offset": {"bar": "missed, with a mean error in a change of 0.92 eV, against a bar of 0.35 and 1.76 for predicting no change", "least_change_taken_as_resolved": "0.95 eV"}, "conduction offset": {"bar": "missed, with a mean error in a change of 0.70 eV, against a bar of 0.35 and 1.42 for predicting no change", "least_change_taken_as_resolved": "0.95 eV"}}}, "warnings": ["Nothing tests how far the two crystals would react in time, or whether this interface could be grown. Other faces, endings or oxygen contents can give very different values."], "caution": "Some of these results are doubtful; see the notes after them.", "substrate": {"formula": "B6As", "space_group": "R-3m", "lattice_lengths_A": [6.13, 6.13, 11.879], "face": "(10-11)", "cells_in_the_ending": 1, "outer_planes_before_relaxing": "As, B₂ at 0.5 Å, B₂ at 1.1 Å, B₄ at 1.9 Å", "on_the_relaxed_bare_face": "each element's outermost atom lies at a depth of 0.0 Å for As and 0.8 Å for B", "hse06_gap_eV": 3.39, "r2scan_rvv10_gap_without_spin_orbit_coupling_eV": 2.84, "spin_orbit_coupling_included": true, "bare_ionisation_energy_eV": 7.31, "bare_electron_affinity_eV": 3.92}, "film": {"formula": "TlAlF4", "space_group": "P4/mmm", "lattice_lengths_A": [3.623, 3.623, 6.263], "face": "(001)", "cells_in_the_ending": 2, "outer_planes_before_relaxing": "Tl, F₂ at 1.4 Å", "on_the_relaxed_bare_face": "each element's outermost atom lies at a depth of 0.0 Å for Tl, 0.8 Å for F and 2.6 Å for Al", "note": "The lattice lengths are the unstrained crystal's, and the bare levels the strained film's.", "hse06_gap_eV": 5.26, "r2scan_rvv10_gap_without_spin_orbit_coupling_eV": 4.67, "spin_orbit_coupling_included": true, "bare_ionisation_energy_eV": 6.83, "bare_electron_affinity_eV": 1.57}, "fit": "6 cells of TlAlF₄(001) on 3 of B₆As(10-11), with [110] along [1-10-1], in 79.8 Å² and 276 atoms; the film is strained by +3.6% and −2.3% in the plane and −0.1% along its normal", "values": {"valence_offset_eV": -0.75, "conduction_offset_eV": 1.13, "work_of_separation_J_per_m2": 0.59, "shortest_distance_across_A": 2.26, "interface_dipole_eV": -1.22, "alignment": "straddling (type I), with the lower conduction edge in B₆As and the higher valence edge in B₆As"}, "standard_errors": {}, "definitions": {"valence_offset_eV": "The film's valence edge less the substrate's.", "conduction_offset_eV": "The film's conduction edge less the substrate's.", "work_of_separation_J_per_m2": "The energy to part the interface into two relaxed slabs, with the film still strained.", "shortest_distance_across_A": "The shortest distance between an atom of the substrate and one of the film.", "interface_dipole_eV": "How far joining raises the film's levels against the substrate's, from where a common vacuum level puts them."}, "search": ["the learned potential PET-MAD, with D3's dispersion, relaxed 32 placings, and has a work of separation of 0.49 J/m² for this one", "B₆As ends, before relaxing and in one cell of its face, in As, B₂ at 0.5 Å, B₂ at 1.1 Å, B₄ at 1.9 Å", "TlAlF₄(001) is made neutral by a partly filled outer plane, and ends, before relaxing and in 2 cells of its face, in Tl, F₂ at 1.4 Å"], "other_endings": [], "bonding": "shortest distance across 2.26 Å (Tl–B, the film's atom first); contacts within 1.17 times their covalent radii and 0.7 Å of both atoms' shortest: Tl–B 3.8 per nm² at 2.26–2.33 Å, Tl–As 3.8 per nm² at 2.75–2.81 Å", "structure": {"cell_A": [[5.311, 0.0, 0.0], [0.008, 15.018, 0.0], [0.0, 0.0, 51.2]], "symbols": "As B B B B B B B B B B B B As As B B B B B B B B B B B B As As B B B B B B B B B B B B As As B B B B B B B B B B B B As As B B B B B B B B B B B B As As B B B B B B B B B B B B As As B B B B B B B B B B B B As As B B B B B B B B B B B B As As B B B B B B B B B B B B As As B B B B B B B B B B B B As As B B B B B B B B B B B B As As B B B B B B B B B B B B As Tl F F Al F F Al F F F F Tl Tl F F Al F F Al F F F F Tl Tl F F Al F F Al F F F F Tl Tl F F Al F F Al F F F F Tl Tl F F Al F F Al F F F F Tl Tl F F Al F F Al F F F F Tl Tl F F Al F F Al F F F F Tl Tl F F Al F F Al F F F F Tl Tl F F Al F F Al F F F F Tl", "substrate_atoms": 168, "positions_from_the_learned_potential_A": [[0.72, 4.26, 6.51], [3.37, 2.38, 7.37], [2.01, 1.42, 7.46], [1.82, 3.08, 7.79], [3.52, 0.68, 7.79], [4.49, 1.94, 8.66], [3.33, 3.58, 8.66], [0.9, 1.8, 8.74], [2.0, 0.24, 8.74], [3.5, 0.76, 9.56], [1.88, 3.04, 9.56], [3.44, 2.43, 10.02], [1.99, 1.41, 10.24], [0.9, 4.39, 10.64], [4.43, 3.13, 11.6], [1.58, 1.11, 11.96], [0.11, 0.08, 12.21], [0.07, 1.75, 12.67], [3.44, 4.49, 12.67], [2.67, 0.73, 13.46], [1.58, 2.28, 13.46], [4.42, 0.53, 13.61], [1.98, 3.99, 13.61], [3.48, 4.52, 14.4], [0.11, 1.77, 14.4], [1.67, 1.18, 14.86], [0.21, 0.15, 15.11], [4.44, 3.14, 15.47], [2.66, 1.88, 16.45], [1.58, 4.87, 16.81], [0.11, 3.83, 17.06], [3.61, 0.49, 17.52], [1.67, 3.24, 17.52], [2.67, 4.48, 18.31], [5.11, 1.02, 18.31], [4.42, 4.29, 18.46], [0.21, 2.74, 18.46], [1.71, 3.27, 19.25], [3.65, 0.52, 19.25], [1.67, 4.93, 19.7], [0.21, 3.9, 19.96], [2.68, 1.89, 20.33], [0.89, 0.63, 21.29], [5.12, 3.61, 21.68], [3.68, 2.57, 21.93], [3.61, 4.25, 22.38], [5.23, 1.98, 22.4], [0.93, 3.23, 23.17], [5.08, 4.82, 23.15], [2.67, 3.05, 23.3], [3.77, 1.46, 23.35], [0.02, 2.0, 24.16], [3.62, 4.35, 24.14], [5.27, 3.76, 24.52], [3.84, 2.72, 24.67], [0.99, 0.66, 25.36], [2.5, 9.27, 6.51], [5.14, 7.39, 7.37], [3.78, 6.42, 7.46], [3.59, 8.09, 7.79], [5.29, 5.69, 7.79], [0.95, 6.95, 8.66], [5.1, 8.59, 8.66], [2.67, 6.81, 8.74], [3.77, 5.25, 8.74], [5.27, 5.76, 9.56], [3.65, 8.05, 9.56], [5.21, 7.44, 10.02], [3.76, 6.41, 10.24], [2.67, 9.39, 10.64], [0.89, 8.14, 11.6], [3.35, 6.12, 11.96], [1.88, 5.08, 12.21], [1.85, 6.75, 12.67], [5.22, 9.5, 12.67], [4.44, 5.73, 13.46], [3.35, 7.28, 13.46], [0.88, 5.54, 13.61], [3.75, 8.99, 13.61], [5.25, 9.53, 14.4], [1.88, 6.78, 14.4], [3.44, 6.19, 14.86], [1.98, 5.15, 15.11], [0.9, 8.14, 15.47], [4.43, 6.88, 16.45], [3.35, 9.87, 16.81], [1.88, 8.84, 17.06], [0.07, 5.5, 17.52], [3.44, 8.25, 17.52], [4.44, 9.48, 18.31], [1.58, 6.03, 18.31], [0.88, 9.29, 18.46], [1.98, 7.74, 18.46], [3.48, 8.27, 19.25], [0.11, 5.52, 19.25], [3.44, 9.94, 19.7], [1.98, 8.9, 19.96], [4.44, 6.89, 20.3], [2.65, 5.62, 21.28], [1.57, 8.6, 21.65], [0.11, 7.61, 21.88], [0.08, 9.28, 22.33], [1.65, 6.97, 22.35], [2.67, 8.19, 23.17], [1.61, 9.74, 23.11], [4.39, 8.11, 23.24], [0.17, 6.5, 23.24], [1.66, 6.93, 24.11], [0.12, 9.38, 24.07], [1.57, 8.59, 24.43], [0.17, 7.71, 24.57], [2.23, 5.38, 25.33], [4.27, 14.27, 6.51], [1.61, 12.39, 7.37], [0.25, 11.43, 7.46], [0.05, 13.09, 7.79], [1.75, 10.7, 7.79], [2.72, 11.96, 8.66], [1.56, 13.6, 8.66], [4.44, 11.81, 8.74], [0.23, 10.25, 8.74], [1.73, 10.77, 9.56], [0.11, 13.05, 9.56], [1.67, 12.44, 10.02], [0.23, 11.42, 10.24], [4.44, 14.4, 10.64], [2.66, 13.14, 11.6], [5.12, 11.13, 11.96], [3.66, 10.09, 12.21], [3.62, 11.76, 12.67], [1.68, 14.51, 12.67], [0.91, 10.74, 13.46], [5.12, 12.29, 13.46], [2.66, 10.55, 13.61], [0.21, 14.0, 13.61], [1.72, 14.53, 14.4], [3.66, 11.78, 14.4], [5.22, 11.19, 14.86], [3.75, 10.16, 15.11], [2.67, 13.15, 15.47], [0.89, 11.89, 16.45], [5.12, 14.88, 16.81], [3.66, 13.84, 17.06], [1.85, 10.5, 17.52], [5.22, 13.25, 17.52], [0.91, 14.49, 18.31], [3.35, 11.04, 18.31], [2.66, 14.3, 18.46], [3.75, 12.75, 18.46], [5.25, 13.28, 19.25], [1.88, 10.53, 19.25], [5.22, 14.95, 19.7], [3.75, 13.91, 19.96], [0.92, 11.91, 20.28], [4.46, 10.66, 21.25], [3.33, 13.64, 21.67], [1.89, 12.6, 21.86], [1.84, 14.27, 22.37], [3.45, 11.99, 22.32], [4.38, 13.23, 23.16], [3.32, 14.76, 23.25], [0.81, 13.06, 23.2], [2.03, 11.4, 23.17], [3.49, 11.91, 24.07], [1.78, 14.25, 24.13], [3.27, 13.52, 24.59], [1.81, 12.48, 24.52], [4.95, 10.99, 25.26], [0.83, 9.94, 44.69], [3.5, 4.97, 43.81], [0.82, 7.42, 43.8], [3.49, 4.94, 42.06], [4.64, 6.39, 42.0], [5.03, 8.9, 42.05], [0.84, 7.45, 42.04], [2.35, 8.51, 42.06], [1.96, 5.99, 42.04], [3.48, 4.92, 40.29], [0.86, 7.47, 40.27], [0.84, 9.95, 38.92], [3.49, 7.44, 38.92], [3.49, 4.94, 37.56], [0.84, 7.44, 37.56], [3.49, 4.94, 35.79], [4.82, 6.19, 35.79], [4.82, 8.7, 35.79], [0.83, 7.44, 35.79], [2.16, 8.7, 35.79], [2.16, 6.19, 35.79], [3.49, 4.94, 34.02], [0.84, 7.44, 34.02], [0.84, 9.95, 32.66], [3.49, 7.44, 32.66], [3.54, 5.28, 31.28], [0.78, 7.15, 31.22], [3.5, 4.94, 29.56], [4.69, 6.31, 29.17], [4.94, 8.79, 29.72], [0.87, 7.45, 29.48], [2.27, 8.59, 29.76], [2.08, 6.06, 29.29], [3.51, 4.41, 27.88], [0.89, 7.69, 27.75], [4.16, 7.26, 26.53], [0.83, 4.93, 44.69], [3.51, 14.98, 43.81], [0.82, 2.42, 43.8], [3.5, 14.96, 42.06], [4.63, 1.38, 42.0], [5.03, 3.9, 42.05], [0.83, 2.44, 42.04], [2.34, 3.5, 42.06], [1.95, 0.98, 42.04], [3.49, 14.94, 40.29], [0.85, 2.46, 40.27], [0.84, 4.94, 38.92], [3.49, 2.44, 38.92], [3.5, 14.95, 37.56], [0.83, 2.44, 37.56], [3.49, 14.95, 35.79], [4.81, 1.19, 35.79], [4.82, 3.69, 35.79], [0.83, 2.44, 35.79], [2.16, 3.69, 35.79], [2.16, 1.19, 35.79], [3.49, 14.95, 34.02], [0.83, 2.44, 34.02], [0.84, 4.94, 32.66], [3.49, 2.44, 32.66], [3.57, 14.94, 31.38], [0.75, 2.33, 31.49], [3.48, 14.97, 29.64], [4.69, 1.35, 29.58], [4.99, 3.86, 29.84], [0.84, 2.48, 29.74], [2.3, 3.58, 29.96], [2.03, 1.08, 29.74], [3.36, 0.19, 27.87], [1.01, 2.62, 27.98], [2.85, 2.36, 26.67], [0.84, 14.95, 44.69], [3.51, 9.98, 43.81], [0.82, 12.43, 43.8], [3.49, 9.95, 42.06], [4.64, 11.39, 42.0], [5.03, 13.91, 42.05], [0.84, 12.45, 42.04], [2.35, 13.52, 42.06], [1.96, 10.99, 42.04], [3.48, 9.93, 40.29], [0.86, 12.47, 40.27], [0.84, 14.95, 38.92], [3.49, 12.45, 38.92], [3.49, 9.95, 37.56], [0.84, 12.45, 37.56], [3.49, 9.95, 35.79], [4.82, 11.2, 35.79], [4.82, 13.7, 35.79], [0.84, 12.45, 35.79], [2.16, 13.7, 35.79], [2.16, 11.2, 35.79], [3.49, 9.95, 34.02], [0.84, 12.45, 34.02], [0.84, 14.95, 32.66], [3.49, 12.45, 32.66], [3.49, 10.33, 31.07], [0.76, 12.18, 31.05], [3.51, 9.92, 29.35], [4.74, 11.27, 28.98], [4.87, 13.81, 29.47], [0.85, 12.41, 29.31], [2.28, 13.59, 29.59], [2.09, 11.09, 29.02], [3.53, 9.3, 27.67], [0.86, 12.91, 27.59], [4.56, 13.91, 26.36]], "relaxed_positions_A": [[0.72, 4.26, 6.51], [3.37, 2.38, 7.37], [2.01, 1.42, 7.46], [1.82, 3.08, 7.79], [3.52, 0.68, 7.79], [4.49, 1.94, 8.66], [3.33, 3.58, 8.66], [0.9, 1.8, 8.74], [2.0, 0.24, 8.74], [3.5, 0.76, 9.56], [1.88, 3.04, 9.56], [3.44, 2.43, 10.02], [1.99, 1.41, 10.24], [0.9, 4.39, 10.64], [4.43, 3.13, 11.6], [1.58, 1.11, 11.96], [0.11, 0.08, 12.21], [0.07, 1.75, 12.67], [3.44, 4.49, 12.67], [2.67, 0.73, 13.46], [1.58, 2.28, 13.46], [4.42, 0.53, 13.61], [1.98, 3.99, 13.61], [3.48, 4.52, 14.4], [0.11, 1.77, 14.4], [1.67, 1.18, 14.86], [0.21, 0.15, 15.11], [4.44, 3.14, 15.47], [2.66, 1.88, 16.45], [1.58, 4.87, 16.81], [0.11, 3.83, 17.06], [3.61, 0.49, 17.52], [1.67, 3.24, 17.52], [2.67, 4.48, 18.31], [5.11, 1.02, 18.31], [4.42, 4.29, 18.46], [0.21, 2.74, 18.46], [1.71, 3.27, 19.25], [3.65, 0.52, 19.25], [1.67, 4.93, 19.7], [0.21, 3.9, 19.96], [2.68, 1.89, 20.33], [0.89, 0.64, 21.29], [5.12, 3.61, 21.68], [3.68, 2.58, 21.93], [3.62, 4.26, 22.4], [5.24, 1.98, 22.41], [0.93, 3.22, 23.2], [5.11, 4.8, 23.19], [2.67, 3.04, 23.31], [3.78, 1.46, 23.32], [0.0, 1.96, 24.18], [3.62, 4.33, 24.18], [5.22, 3.69, 24.52], [3.81, 2.67, 24.67], [0.9, 0.57, 25.43], [2.5, 9.27, 6.51], [5.14, 7.39, 7.37], [3.78, 6.42, 7.46], [3.59, 8.09, 7.79], [5.29, 5.69, 7.79], [0.95, 6.95, 8.66], [5.1, 8.59, 8.66], [2.67, 6.81, 8.74], [3.77, 5.25, 8.74], [5.27, 5.76, 9.56], [3.65, 8.05, 9.56], [5.21, 7.44, 10.02], [3.76, 6.41, 10.24], [2.67, 9.39, 10.64], [0.89, 8.14, 11.6], [3.35, 6.12, 11.96], [1.88, 5.08, 12.21], [1.85, 6.75, 12.67], [5.22, 9.5, 12.67], [4.44, 5.73, 13.46], [3.35, 7.28, 13.46], [0.88, 5.54, 13.61], [3.75, 8.99, 13.61], [5.25, 9.53, 14.4], [1.88, 6.78, 14.4], [3.44, 6.19, 14.86], [1.98, 5.15, 15.11], [0.9, 8.14, 15.47], [4.43, 6.88, 16.45], [3.35, 9.87, 16.81], [1.88, 8.84, 17.06], [0.07, 5.5, 17.52], [3.44, 8.25, 17.52], [4.44, 9.48, 18.31], [1.58, 6.03, 18.31], [0.88, 9.29, 18.46], [1.98, 7.74, 18.46], [3.48, 8.27, 19.25], [0.11, 5.52, 19.25], [3.44, 9.94, 19.7], [1.98, 8.9, 19.96], [4.43, 6.88, 20.31], [2.66, 5.62, 21.3], [1.56, 8.6, 21.65], [0.11, 7.59, 21.88], [0.05, 9.26, 22.35], [1.67, 6.98, 22.37], [2.66, 8.21, 23.17], [1.54, 9.77, 23.13], [4.4, 8.06, 23.25], [0.2, 6.49, 23.26], [1.7, 6.96, 24.14], [0.05, 9.34, 24.12], [1.6, 8.66, 24.49], [0.18, 7.67, 24.62], [2.32, 5.43, 25.4], [4.27, 14.27, 6.51], [1.61, 12.39, 7.37], [0.25, 11.43, 7.46], [0.05, 13.09, 7.79], [1.75, 10.7, 7.79], [2.72, 11.96, 8.66], [1.56, 13.6, 8.66], [4.44, 11.81, 8.74], [0.23, 10.25, 8.74], [1.73, 10.77, 9.56], [0.11, 13.05, 9.56], [1.67, 12.44, 10.02], [0.23, 11.42, 10.24], [4.44, 14.4, 10.64], [2.66, 13.14, 11.6], [5.12, 11.13, 11.96], [3.66, 10.09, 12.21], [3.62, 11.76, 12.67], [1.68, 14.51, 12.67], [0.91, 10.74, 13.46], [5.12, 12.29, 13.46], [2.66, 10.55, 13.61], [0.21, 14.0, 13.61], [1.72, 14.53, 14.4], [3.66, 11.78, 14.4], [5.22, 11.19, 14.86], [3.75, 10.16, 15.11], [2.67, 13.15, 15.47], [0.89, 11.89, 16.45], [5.12, 14.88, 16.81], [3.66, 13.84, 17.06], [1.85, 10.5, 17.52], [5.22, 13.25, 17.52], [0.91, 14.49, 18.31], [3.35, 11.04, 18.31], [2.66, 14.3, 18.46], [3.75, 12.75, 18.46], [5.25, 13.28, 19.25], [1.88, 10.53, 19.25], [5.22, 14.95, 19.7], [3.75, 13.91, 19.96], [0.89, 11.9, 20.29], [4.43, 10.64, 21.26], [3.33, 13.62, 21.67], [1.86, 12.6, 21.85], [1.83, 14.27, 22.37], [3.42, 11.97, 22.31], [4.39, 13.19, 23.15], [3.33, 14.76, 23.22], [0.81, 13.04, 23.23], [1.94, 11.43, 23.17], [3.43, 11.88, 24.04], [1.82, 14.3, 24.13], [3.32, 13.54, 24.54], [1.94, 12.61, 24.46], [4.19, 10.52, 25.34], [0.9, 9.69, 44.71], [3.57, 4.72, 43.83], [0.89, 7.17, 43.82], [3.56, 4.7, 42.08], [4.7, 6.14, 42.02], [5.09, 8.66, 42.07], [0.9, 7.2, 42.05], [2.41, 8.26, 42.08], [2.02, 5.74, 42.06], [3.55, 4.67, 40.31], [0.92, 7.22, 40.29], [0.9, 9.7, 38.94], [3.56, 7.2, 38.94], [3.55, 4.69, 37.58], [0.9, 7.2, 37.58], [3.55, 4.69, 35.81], [4.88, 5.95, 35.81], [4.88, 8.45, 35.81], [0.9, 7.2, 35.81], [2.23, 8.45, 35.81], [2.23, 5.94, 35.81], [3.55, 4.69, 34.04], [0.9, 7.2, 34.04], [0.9, 9.7, 32.68], [3.56, 7.2, 32.68], [3.59, 5.07, 31.27], [0.82, 6.76, 31.25], [3.54, 4.67, 29.56], [4.74, 6.01, 29.12], [4.99, 8.48, 29.91], [0.91, 7.16, 29.54], [2.3, 8.31, 29.93], [2.12, 5.8, 29.25], [3.52, 4.06, 27.91], [0.92, 7.55, 27.84], [4.25, 7.14, 26.52], [0.9, 4.69, 44.71], [3.57, 14.73, 43.83], [0.88, 2.17, 43.82], [3.56, 14.71, 42.08], [4.7, 1.13, 42.02], [5.09, 3.65, 42.07], [0.9, 2.19, 42.05], [2.41, 3.25, 42.08], [2.02, 0.73, 42.06], [3.55, 14.69, 40.31], [0.92, 2.21, 40.29], [0.9, 4.69, 38.94], [3.55, 2.19, 38.94], [3.56, 14.71, 37.58], [0.9, 2.19, 37.58], [3.56, 14.71, 35.81], [4.88, 0.94, 35.81], [4.88, 3.44, 35.81], [0.9, 2.19, 35.81], [2.22, 3.44, 35.81], [2.22, 0.94, 35.81], [3.56, 14.7, 34.04], [0.9, 2.19, 34.04], [0.9, 4.69, 32.68], [3.55, 2.19, 32.68], [3.71, 14.63, 31.3], [0.76, 2.0, 31.49], [3.54, 14.71, 29.56], [4.79, 1.06, 29.48], [5.01, 3.58, 29.89], [0.88, 2.22, 29.75], [2.31, 3.35, 30.04], [2.12, 0.86, 29.71], [3.38, -0.04, 27.79], [1.08, 2.46, 28.01], [2.82, 2.11, 26.63], [0.9, 14.7, 44.71], [3.57, 9.73, 43.83], [0.89, 12.18, 43.82], [3.56, 9.7, 42.08], [4.7, 11.14, 42.02], [5.1, 13.66, 42.07], [0.91, 12.2, 42.05], [2.41, 13.27, 42.08], [2.02, 10.75, 42.06], [3.55, 9.68, 40.31], [0.92, 12.23, 40.29], [0.91, 14.7, 38.94], [3.56, 12.2, 38.94], [3.56, 9.7, 37.58], [0.9, 12.2, 37.58], [3.56, 9.7, 35.81], [4.88, 10.95, 35.81], [4.89, 13.45, 35.81], [0.9, 12.2, 35.81], [2.23, 13.45, 35.81], [2.23, 10.95, 35.81], [3.56, 9.7, 34.04], [0.9, 12.2, 34.04], [0.91, 14.7, 32.68], [3.56, 12.2, 32.68], [3.57, 10.04, 31.19], [0.8, 12.0, 31.05], [3.58, 9.6, 29.49], [4.83, 10.91, 29.07], [4.9, 13.49, 29.28], [0.92, 12.1, 29.31], [2.31, 13.34, 29.55], [2.19, 10.78, 29.16], [3.58, 8.92, 27.86], [1.03, 12.41, 27.56], [4.69, 13.44, 26.38]], "largest_force_eV_per_A": 0.106}, "notes_on_the_results": {"warnings": ["Alone, the slab of B₆As has states deep in its gap, as a face that isn't fully reconstructed does. Its bare levels, the dipole and the work may therefore be far from a real surface's, and so may the line-up where the crystals hardly bond.", "TlAlF₄'s bare levels, and so the dipole, are those of its partly filled plane, and may be far from a real surface's. So may the line-up, where the crystals hardly bond.", "The joined cell has next to no gap in r²SCAN, so the offsets depend on how the states there are filled.", "The joined cell has rearranged, moving an atom of Tl in TlAlF₄ by 1.7 Å, and another search could end elsewhere."]}, "run_times": ["structure search with the learned potential PET-MAD and D3 (276 atoms): 814 s on 16 vCPUs (Intel Xeon).", "r²SCAN+rVV10 potentials and edges of a bulk crystal in our DFT code, 2 runs (6 to 14 atoms): 4 to 6 s each on 16 vCPUs (AMD EPYC).", "HSE06 band edges of a bulk crystal in our DFT code, 2 runs (6 to 14 atoms): 7 to 8 s each on 16 vCPUs (AMD EPYC, Intel Xeon).", "r²SCAN+rVV10 relaxation of a slab in our DFT code, 4 runs (108 to 276 atoms): 230 to 4,291 s each on 16 vCPUs (AMD EPYC, Intel Xeon).", "r²SCAN+rVV10 single point of a slab in our DFT code, 3 runs (108 to 276 atoms): 41 to 212 s each on 16 vCPUs (AMD EPYC)."]}